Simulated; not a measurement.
{"formula": "NbAsO4", "space_group": "P-1", "property": "effective masses", "method": {"name": "r²SCAN without spin–orbit coupling or phonons, as the bare bands' conductivity masses, averaged over each edge's carriers at 300 K", "program": "The DFT code and BoltzTraP2 26.3.1", "known_error": "In our tests against HSE06 with spin–orbit coupling, r²SCAN's mean masses were 8% off for the electrons of 12 semiconductors and 13% off for the holes of nine, which were mostly too light."}, "notes": ["A carrier's mass is the harmonic mean over directions.", "The distance to the next band is the least at one k-point, among the states within 0.1 eV of the edge.", "The remaining notes are on the crystal's structure and ground state.", "The gap in r²SCAN is typically 20 to 30% too narrow, by our tests."], "structure": {"cell": {"a": 5.44, "b": 7.594, "c": 8.227, "alpha": 102.59, "beta": 91.48, "gamma": 92.86}, "sites": [["Nb", "2i", 0.2337, 0.3371, 0.1951], ["Nb", "2i", 0.2465, 0.3322, 0.6696], ["As", "2i", 0.1289, 0.8604, 0.1378], ["As", "2i", 0.2952, 0.8779, 0.6698], ["O", "2i", 0.0219, 0.9211, 0.8133], ["O", "2i", 0.0647, 0.8068, 0.3305], ["O", "2i", 0.0707, 0.551, 0.7463], ["O", "2i", 0.1483, 0.2784, 0.9586], ["O", "2i", 0.2696, 0.3367, 0.4522], ["O", "2i", 0.3979, 0.1024, 0.6756], ["O", "2i", 0.4449, 0.5385, 0.2144], ["O", "2i", 0.4875, 0.161, 0.1796]], "relaxed_in": "r²SCAN", "starting_structure": "a guess, made by putting other elements into another crystal's structure, and relaxing or resizing it with learned potentials"}, "values": {"electron_mass_mₑ": 1.9, "electron_masses_by_direction_mₑ": {"at 19° from a": 1.2, "at 15° from [110]": 1.5, "at 4° from the normal to the ab plane": 12}, "electron_density_of_states_mass_mₑ": 2.8, "effective_density_of_conduction_states_at_300_K_per_cm3": 1.2e+20, "conduction_bottom_at": "Γ", "distance_to_the_next_conduction_band_eV": 0.03, "hole_mass_mₑ": 2.4, "hole_masses_by_direction_mₑ": {"at 8° from [101]": 1.3, "at 22° from [10−1]": 2.8, "at 16° from the normal to the ac plane": 7.7}, "hole_density_of_states_mass_mₑ": 2.7, "effective_density_of_valence_states_at_300_K_per_cm3": 1.1e+20, "valence_top_at": "Γ", "distance_to_the_next_valence_band_eV": 0.28}, "ground_state": {"method": "r²SCAN", "program": "dft", "energy_above_hull_meV_per_atom": 19, "magnetic_order": "none"}, "run_times": {"this_property": ["r²SCAN single point with band energies, 5 runs (24 atoms, 30 k-points): from 7 s (bands at 91 k-points) to 52 s (bands at 320 k-points) on 16 vCPUs, summing to 2.0 min.", "r²SCAN single point with band energies (24 atoms, 30 k-points, bands at 1 k-point): 24 s on 4 vCPUs (Intel Xeon).", "BoltzTraP2, band interpolation and Boltzmann transport (24 atoms, 6 bands, 624 irreducible k-points): 7 s on 4 vCPUs (AMD EPYC).", "Together these used 34 vCPU-minutes."]}}